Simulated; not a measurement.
{"material": "Pm-3m LaSn₃(110) on Im-3 IrP₃(110)", "family": "metals on semiconductors and insulators", "design": {"substrate": "IrP3", "film": "LaSn3", "fit": 1}, "method": "One abrupt interface between two stoichiometric slabs in vacuum, at 0 K, with the film strained to the substrate. Indices are on the axes of each space group's standard setting. Each crystal was relaxed beforehand in r²SCAN+rVV10 in VASP. The learned potential PET-MAD ranked its faces and endings, and with D3 chose the arrangement, and but for magnetic metals and some other magnets set the film's thinning and inner displacements and each slab's far face, which DFT holds as they are. r²SCAN+rVV10 in our DFT code (PAW, 480 eV, dipole correction) relaxed up to 6 Å on each side of the interface, and the same atoms of each slab alone, for up to three pairs of endings. The values are those of the pair with the highest work of separation less the cost of its two cuts, which is the potential's less what the bare slabs gain in DFT. Band edges are those of the unstrained bulk crystals in HSE06, plus any spin–orbit shift from r²SCAN in VASP, lined up by the atoms' potentials in each slab's middle, and followed to the interface along any field there.", "check_against_measurements": {"summary": "The barriers were compared with published measurements on 249 pairs, whatever face was measured and with a pair's two barriers related by its measured gap, and were 0.45 eV off for electrons and 0.53 for holes (root mean square), with the largest misses on wide gaps. Their differences between two substrates under one metal beat predicting none, though for electrons only narrowly without the gaps of over 5 eV, but those between two metals on one substrate didn't: they were 0.44 eV off against 0.38, though 70% of those measured at 0.2 eV or more had the right sign. The works were compared with those of 62 pairs, mostly from liquid drops on ceramics or glass and then raised by 28% (the median by which the solid metals' calculated surface energies exceed their liquids' measured surface tensions), and were 0.76 J/m² too high on average, most of all on nitrides, SiC and diamond, and their differences were worse than predicting none (1.04 against 0.54 J/m²). The dipole is unchecked. Where two metals' barriers were calculated to differ by 0.65 eV or more, the measured difference was typically a third of that, so a ranking of metals is the calculation's, and may not hold in real contacts. The 25 electron barriers that were calculated at 0.6 eV or less, with 1.5 eV or more for holes, were 0.5 eV too low on average. About a fifth of the library was added after this comparison: most of its magnets, ordered alloys and semimetals, every crystal of over 24 atoms, and those with Pr, Nd or a noble gas. Eleven electron barriers with those metals, seven of them Cr's, were then 0.77 eV off, or 0.43 without Cr on BN, which was 2.2 eV too low. Three more were stopped unfinished.", "properties": {"electron barrier": {"bar": "missed, with an error in a change of substrate of 0.63 eV, against a bar of 0.40 and 1.31 for predicting no change", "least_change_taken_as_resolved": "0.65 eV"}, "hole barrier": {"bar": "missed, with an error in a change of substrate of 0.80 eV, against a bar of 0.40 and 1.71 for predicting no change", "least_change_taken_as_resolved": "0.8 eV"}}, "failed": {"a barrier's change between two metals on one substrate": "an error of 0.44 eV, against a bar of 0.40 and 0.38 for predicting no change", "work of separation": "an error in a change of 1.04 J/m², against a bar of 0.45 and 0.54 for predicting no change"}}, "known_limit": "Against measurements of liquid metals on crystals with a gap, this method's works of separation did worse than predicting no change. They are those of ideal, clean faces, and can be many times the measured ones, above all on diamond, SiC and nitrides.", "warnings": ["Nothing tests how far the two crystals would react in time, or whether this interface could be grown. Other faces, endings or oxygen contents can give very different values."], "caution": "Some of these results are doubtful; see the notes after them.", "substrate": {"formula": "IrP3", "space_group": "Im-3", "lattice_lengths_A": [8.019, 8.019, 8.019], "face": "(110)", "cells_in_the_ending": 1, "outer_planes_before_relaxing": "Ir, P₂ at 0.8 Å, P at 1.2 Å, P₂ at 2.0 Å (the cut goes through a plane of Ir₂, and leaves it partly filled, with Ir)", "on_the_relaxed_bare_face": "each element's outermost atom lies at a depth of 0.0 Å for Ir and 0.5 Å for P", "hse06_gap_eV": 0.7, "r2scan_rvv10_gap_without_spin_orbit_coupling_eV": 0.28, "spin_orbit_coupling_included": true, "bare_ionisation_energy_eV": 4.08, "bare_electron_affinity_eV": 3.38}, "film": {"formula": "LaSn3", "space_group": "Pm-3m", "lattice_lengths_A": [4.781, 4.781, 4.781], "face": "(110)", "cells_in_the_ending": 1, "outer_planes_before_relaxing": "LaSn, Sn₂ at 1.7 Å", "on_the_relaxed_bare_face": "each element's outermost atom lies at a depth of 0.0 Å for Sn and 0.3 Å for La", "note": "The lattice lengths are the unstrained crystal's, and the bare levels the strained film's.", "bare_work_function_eV": 3.3}, "fit": "3 cells of LaSn₃(110) on 2 of IrP₃(110), with [1-11] along [001], in 91.0 Å² and 176 atoms; the film is strained by −3.2% and −3.2% in the plane and +3.7% along its normal", "values": {"electron_barrier_eV": 0.95, "hole_barrier_eV": -0.25, "work_of_separation_J_per_m2": 2.22, "shortest_distance_across_A": 2.58, "interface_dipole_eV": -1.03}, "standard_errors": {"electron_barrier_eV": 0.25, "hole_barrier_eV": 0.25, "interface_dipole_eV": 0.25}, "definitions": {"electron_barrier_eV": "The substrate's conduction edge less the Fermi level.", "hole_barrier_eV": "The Fermi level less the substrate's valence edge.", "work_of_separation_J_per_m2": "The energy to part the interface into two relaxed slabs, with the film still strained.", "shortest_distance_across_A": "The shortest distance between an atom of the substrate and one of the film.", "interface_dipole_eV": "How far joining raises the film's levels against the substrate's, from where a common vacuum level puts them.", "standard_errors": "Rough allowances for tied endings, a field in a slab, charge in r²SCAN's bands or a semimetal's gap on the k-mesh. They aren't statistical, and leave out the method's own error."}, "search": ["the learned potential PET-MAD, with D3's dispersion, relaxed 64 placings of 3 pairs of endings, and has a work of separation of 2.27 J/m² for this one", "IrP₃ ends, before relaxing and in one cell of its face, in Ir, P₂ at 0.8 Å, P at 1.2 Å, P₂ at 2.0 Å (the cut goes through a plane of Ir₂, and leaves it partly filled, with Ir)", "LaSn₃ ends, before relaxing and in one cell of its face, in LaSn, Sn₂ at 1.7 Å"], "other_endings": ["in the same DFT with LaSn₃ ending in Sn, LaSn at 1.7 Å (the cut goes through a plane of Sn₂, and leaves it partly filled, with Sn), which ranks 0.07 J/m² behind: electron barrier 0.99 eV, hole barrier −0.29 eV, dipole −0.24 eV and work of separation 2.17 J/m², with a bare work function of 4.13 eV for LaSn₃ and Sn–P nearest across (its joined cell's furthest atom, of Sn, moved 2.10 Å; less sure, for charge in r²SCAN's own bands, a negative barrier, states deep in a bare slab's gap, a rearranged joined cell and a slab that may have changed form)", "in the same DFT with LaSn₃ ending in Sn₂, LaSn at 1.7 Å, which ranks 0.49 J/m² behind: electron barrier 1.05 eV, hole barrier −0.36 eV, dipole −0.15 eV and work of separation 1.74 J/m², with a bare work function of 4.28 eV for LaSn₃ and Sn–P nearest across (its joined cell's furthest atom, of Sn, moved 0.61 Å; less sure, for charge in r²SCAN's own bands, a negative barrier and states deep in a bare slab's gap)"], "bonding": "shortest distance across 2.58 Å (Sn–P, the film's atom first); contacts within 1.17 times their covalent radii and 0.7 Å of both atoms' shortest: Sn–P 2.2 per nm² at 2.58–2.66 Å, Sn–Ir 6.6 per nm² at 2.59–3.20 Å, La–P 13.2 per nm² at 2.83–3.20 Å, La–Ir 2.2 per nm² at 3.35–3.46 Å", "structure": {"cell_A": [[4.63, 6.548, 0.0], [-9.26, 6.548, 0.0], [0.0, 0.0, 50.4]], "symbols": "Ir P P P P P P Ir Ir P P P P P P Ir Ir P P P P P P Ir Ir P P P P P P Ir Ir P P P P P P Ir Ir P P P P P P Ir Ir P P P P P P Ir Ir P P P P P P Ir Ir P P P P P P Ir Ir P P P P P P Ir Ir P P P P P P Ir Ir P P P P P P Ir Ir P P P P P P Ir Ir P P P P P P Ir Ir P P P P P P Ir Ir P P P P P P Ir Sn Sn La Sn Sn Sn La Sn Sn Sn La Sn Sn Sn La Sn Sn Sn La Sn Sn Sn La Sn Sn Sn La Sn Sn Sn La Sn Sn Sn La Sn Sn Sn La Sn Sn Sn La Sn Sn Sn La Sn", "substrate_atoms": 128, "positions_from_the_learned_potential_A": [[-5.73, 6.61, 7.38], [-6.83, 8.45, 7.92], [-5.24, 9.95, 8.0], [0.11, 4.9, 8.32], [-4.56, 6.79, 9.2], [-3.48, 8.72, 9.19], [-1.26, 5.83, 9.85], [-5.73, 11.44, 9.95], [1.16, 1.66, 9.91], [1.38, 3.98, 9.99], [-4.71, 9.58, 10.86], [-6.0, 7.76, 10.81], [0.05, 4.88, 11.55], [0.03, 1.42, 11.98], [3.32, 6.04, 11.98], [-1.16, 3.27, 12.79], [-5.79, 6.55, 12.79], [-4.66, 11.69, 13.58], [-7.94, 7.05, 13.58], [-4.66, 8.21, 14.01], [0.03, 3.52, 14.8], [1.32, 5.34, 14.8], [-5.95, 9.12, 15.59], [1.16, 1.64, 15.62], [3.47, 4.91, 15.62], [-3.31, 7.25, 15.66], [-0.03, 6.3, 16.45], [-1.32, 4.48, 16.45], [-4.6, 8.16, 17.24], [2.35, 4.68, 17.67], [1.0, 2.78, 17.67], [-5.79, 6.55, 18.46], [-1.16, 3.27, 18.46], [-6.98, 8.41, 19.25], [-5.63, 10.32, 19.25], [-0.03, 4.93, 19.68], [-4.6, 6.8, 20.47], [-3.31, 8.62, 20.47], [-1.32, 5.84, 21.26], [3.47, 4.91, 21.29], [1.16, 1.64, 21.29], [1.32, 3.98, 21.33], [-4.66, 9.57, 22.12], [-5.95, 7.75, 22.12], [0.03, 4.89, 22.91], [0.03, 1.41, 23.34], [3.31, 6.05, 23.34], [-1.15, 3.27, 24.13], [-5.8, 6.55, 24.13], [-4.67, 11.68, 24.95], [-7.94, 7.05, 24.93], [-4.69, 8.23, 25.36], [0.04, 3.48, 26.13], [1.33, 5.31, 26.11], [-5.97, 9.16, 26.95], [-8.1, 8.18, 26.99], [3.45, 4.94, 27.02], [-3.33, 7.28, 27.03], [-0.05, 6.21, 27.65], [-1.36, 4.43, 27.81], [-4.58, 8.3, 28.55], [2.16, 4.73, 29.06], [0.99, 2.83, 29.04], [-1.23, 3.17, 29.71], [1.21, 6.61, 7.38], [0.11, 8.45, 7.92], [-2.92, 3.4, 8.0], [-6.84, 4.9, 8.32], [2.38, 6.79, 9.2], [-1.16, 2.18, 9.19], [-8.21, 5.83, 9.85], [-3.42, 4.89, 9.95], [-1.16, 8.21, 9.91], [-5.57, 3.98, 9.99], [-2.39, 3.04, 10.86], [0.94, 7.76, 10.81], [-6.9, 4.88, 11.55], [-2.28, 7.97, 11.98], [-3.63, 6.04, 11.98], [-3.47, 9.82, 12.79], [1.16, 6.55, 12.79], [-2.35, 5.14, 13.58], [-1.0, 7.05, 13.58], [2.28, 8.21, 14.01], [-2.28, 10.07, 14.8], [-5.63, 5.34, 14.8], [1.0, 9.12, 15.59], [-1.16, 8.18, 15.62], [-3.47, 4.91, 15.62], [3.63, 7.25, 15.66], [-6.98, 6.3, 16.45], [-3.63, 11.03, 16.45], [-2.28, 1.62, 17.24], [-4.6, 4.68, 17.67], [-1.32, 9.32, 17.67], [1.16, 6.55, 18.46], [-3.47, 9.82, 18.46], [-0.03, 8.41, 19.25], [-3.31, 3.77, 19.25], [-6.98, 4.93, 19.68], [2.35, 6.8, 20.47], [-1.0, 2.07, 20.47], [-3.63, 12.39, 21.26], [-3.47, 4.91, 21.29], [-1.16, 8.18, 21.29], [-5.63, 3.98, 21.33], [-2.35, 3.02, 22.12], [1.0, 7.75, 22.12], [-2.28, 11.44, 22.91], [-2.28, 7.96, 23.34], [-3.63, 6.05, 23.34], [-3.48, 9.82, 24.14], [1.16, 6.54, 24.12], [-2.34, 5.14, 24.92], [-1.0, 7.05, 24.92], [2.24, 8.23, 25.29], [-2.27, 10.04, 26.13], [-5.63, 5.33, 26.08], [-3.68, 2.61, 26.84], [-1.15, 8.17, 26.97], [-3.52, 4.93, 26.95], [3.6, 7.28, 26.95], [-6.86, 6.25, 27.81], [-3.61, 10.97, 27.86], [2.24, 8.23, 28.46], [-4.9, 4.82, 28.85], [-1.24, 9.37, 29.06], [-3.38, 9.8, 29.83], [-2.3, 1.73, 43.02], [-2.3, 5.41, 43.0], [-4.62, 3.57, 41.32], [0.01, 6.84, 41.51], [-2.3, 5.19, 39.65], [-2.3, 1.95, 39.65], [0.01, 6.84, 37.98], [-4.62, 3.57, 37.98], [-2.3, 1.93, 36.22], [-2.31, 5.2, 36.23], [-4.65, 3.61, 34.21], [0.02, 6.94, 34.56], [-2.18, 5.62, 32.86], [-1.89, 1.98, 32.43], [0.39, 6.97, 30.35], [-3.69, 3.74, 30.91], [-6.93, 8.28, 43.02], [2.33, 5.41, 43.0], [0.02, 3.57, 41.32], [0.01, 0.29, 41.51], [2.33, 5.19, 39.65], [-6.93, 8.5, 39.65], [0.01, 0.29, 37.98], [0.01, 3.57, 37.98], [-6.93, 8.48, 36.22], [2.32, 5.2, 36.23], [0.0, 3.54, 34.77], [0.08, 0.26, 34.54], [2.41, 5.61, 32.92], [-7.23, 8.24, 32.68], [0.08, 0.13, 29.77], [0.17, 4.04, 31.74], [-2.3, 8.28, 43.02], [-6.93, 5.41, 43.0], [-4.62, 10.11, 41.32], [-4.62, 6.84, 41.51], [-6.93, 5.19, 39.65], [-2.3, 8.5, 39.65], [-4.62, 6.84, 37.98], [-4.62, 10.12, 37.98], [-2.3, 8.48, 36.22], [-6.94, 5.2, 36.23], [-4.63, 10.12, 34.52], [-4.66, 6.88, 34.45], [-2.66, 11.53, 32.09], [-2.19, 8.62, 32.14], [-4.79, 6.85, 30.99], [-5.71, 10.21, 31.03]], "relaxed_positions_A": [[-5.73, 6.61, 7.38], [-6.83, 8.45, 7.92], [-5.24, 9.95, 8.0], [0.11, 4.9, 8.32], [-4.56, 6.79, 9.2], [-3.48, 8.72, 9.19], [-1.26, 5.83, 9.85], [-5.73, 11.44, 9.95], [1.16, 1.66, 9.91], [1.38, 3.98, 9.99], [-4.71, 9.58, 10.86], [-6.0, 7.76, 10.81], [0.05, 4.88, 11.55], [0.03, 1.42, 11.98], [3.32, 6.04, 11.98], [-1.16, 3.27, 12.79], [-5.79, 6.55, 12.79], [-4.66, 11.69, 13.58], [-7.94, 7.05, 13.58], [-4.66, 8.21, 14.01], [0.03, 3.52, 14.8], [1.32, 5.34, 14.8], [-5.95, 9.12, 15.59], [1.16, 1.64, 15.62], [3.47, 4.91, 15.62], [-3.31, 7.25, 15.66], [-0.03, 6.3, 16.45], [-1.32, 4.48, 16.45], [-4.6, 8.16, 17.24], [2.35, 4.68, 17.67], [1.0, 2.78, 17.67], [-5.79, 6.55, 18.46], [-1.16, 3.27, 18.46], [-6.98, 8.41, 19.25], [-5.63, 10.32, 19.25], [-0.03, 4.93, 19.68], [-4.6, 6.8, 20.47], [-3.31, 8.62, 20.47], [-1.32, 5.84, 21.26], [3.47, 4.91, 21.29], [1.16, 1.64, 21.29], [1.32, 3.98, 21.33], [-4.66, 9.57, 22.12], [-5.95, 7.75, 22.12], [0.03, 4.89, 22.91], [0.03, 1.41, 23.34], [3.31, 6.05, 23.34], [-1.16, 3.27, 24.12], [-5.79, 6.55, 24.13], [-4.66, 11.69, 24.95], [-7.95, 7.04, 24.95], [-4.68, 8.22, 25.35], [0.04, 3.49, 26.14], [1.35, 5.3, 26.11], [-5.97, 9.14, 26.95], [-8.11, 8.17, 26.98], [3.48, 4.93, 27.02], [-3.33, 7.28, 26.99], [-0.01, 6.22, 27.65], [-1.32, 4.45, 27.79], [-4.58, 8.26, 28.53], [2.23, 4.73, 29.09], [1.06, 2.78, 29.11], [-1.19, 3.19, 29.69], [1.21, 6.61, 7.38], [0.11, 8.45, 7.92], [-2.92, 3.4, 8.0], [-6.84, 4.9, 8.32], [2.38, 6.79, 9.2], [-1.16, 2.18, 9.19], [-8.21, 5.83, 9.85], [-3.42, 4.89, 9.95], [-1.16, 8.21, 9.91], [-5.57, 3.98, 9.99], [-2.39, 3.04, 10.86], [0.94, 7.76, 10.81], [-6.9, 4.88, 11.55], [-2.28, 7.97, 11.98], [-3.63, 6.04, 11.98], [-3.47, 9.82, 12.79], [1.16, 6.55, 12.79], [-2.35, 5.14, 13.58], [-1.0, 7.05, 13.58], [2.28, 8.21, 14.01], [-2.28, 10.07, 14.8], [-5.63, 5.34, 14.8], [1.0, 9.12, 15.59], [-1.16, 8.18, 15.62], [-3.47, 4.91, 15.62], [3.63, 7.25, 15.66], [-6.98, 6.3, 16.45], [-3.63, 11.03, 16.45], [-2.28, 1.62, 17.24], [-4.6, 4.68, 17.67], [-1.32, 9.32, 17.67], [1.16, 6.55, 18.46], [-3.47, 9.82, 18.46], [-0.03, 8.41, 19.25], [-3.31, 3.77, 19.25], [-6.98, 4.93, 19.68], [2.35, 6.8, 20.47], [-1.0, 2.07, 20.47], [-3.63, 12.39, 21.26], [-3.47, 4.91, 21.29], [-1.16, 8.18, 21.29], [-5.63, 3.98, 21.33], [-2.35, 3.02, 22.12], [1.0, 7.75, 22.12], [-2.28, 11.44, 22.91], [-2.28, 7.96, 23.34], [-3.63, 6.05, 23.34], [-3.47, 9.83, 24.14], [1.16, 6.54, 24.12], [-2.34, 5.14, 24.92], [-1.0, 7.04, 24.92], [2.25, 8.23, 25.31], [-2.27, 10.05, 26.15], [-5.62, 5.35, 26.14], [-3.67, 2.61, 26.86], [-1.15, 8.17, 26.95], [-3.48, 4.92, 26.95], [3.58, 7.29, 26.95], [-6.88, 6.28, 27.86], [-3.58, 10.97, 27.87], [2.21, 8.24, 28.51], [-4.77, 4.71, 28.92], [-1.19, 9.31, 29.11], [-3.36, 9.72, 29.81], [-2.32, 1.83, 43.17], [-2.32, 5.5, 43.16], [-4.64, 3.66, 41.47], [-0.01, 6.93, 41.67], [-2.33, 5.29, 39.8], [-2.33, 2.04, 39.8], [-0.01, 6.93, 38.13], [-4.64, 3.66, 38.13], [-2.33, 2.02, 36.38], [-2.33, 5.29, 36.38], [-4.69, 3.7, 34.38], [0.07, 7.02, 34.67], [-2.18, 5.71, 32.92], [-1.88, 1.88, 32.52], [0.34, 6.94, 30.36], [-3.53, 3.8, 31.0], [-6.95, 8.37, 43.17], [2.31, 5.5, 43.16], [-0.01, 3.66, 41.47], [-0.01, 0.39, 41.67], [2.3, 5.29, 39.8], [-6.96, 8.59, 39.8], [-0.01, 0.38, 38.13], [-0.01, 3.66, 38.13], [-6.96, 8.57, 36.38], [2.3, 5.29, 36.38], [-0.01, 3.66, 34.89], [-0.03, 0.38, 34.65], [2.35, 5.54, 33.01], [-7.23, 8.39, 32.85], [0.06, 0.11, 29.76], [0.09, 3.99, 31.79], [-2.32, 8.37, 43.17], [-6.95, 5.5, 43.16], [-4.64, 10.21, 41.47], [-4.64, 6.93, 41.67], [-6.96, 5.29, 39.8], [-2.33, 8.59, 39.8], [-4.64, 6.93, 38.13], [-4.64, 10.21, 38.13], [-2.33, 8.57, 36.38], [-6.96, 5.29, 36.38], [-4.67, 10.21, 34.72], [-4.61, 6.96, 34.48], [-2.76, 11.55, 32.26], [-2.3, 8.65, 32.21], [-5.0, 6.84, 30.95], [-5.62, 10.23, 31.08]], "largest_force_eV_per_A": 0.054}, "notes_on_the_results": {"warnings": ["Alone, the slab of IrP₃ has states deep in its gap, as a face that isn't fully reconstructed does. Its bare levels, the dipole and the work may therefore be far from a real surface's, and so may the line-up where the crystals hardly bond.", "The Fermi level has reached r²SCAN's own valence band, whose carriers hold it back, so the barriers are less sure. The edges are read just behind the relaxed atoms.", "A negative barrier's size isn't reliable, since the edges were corrected after the charge had settled, and the k-mesh misses the band's extremum. It means that there is little or no barrier, and that the other is about the gap.", "The joined cell has rearranged, moving an atom of La in LaSn₃ by 1.4 Å, and another search could end elsewhere.", "In the joined cell, through much of the slab of LaSn₃, some distances between neighbours have changed by about 0.5 Å beyond any strain, so it may no longer have the structure that is named."]}, "run_times": ["structure search with the learned potential PET-MAD and D3 (176 atoms): 439 s on 16 vCPUs (Intel Xeon).", "r²SCAN+rVV10 potentials and edges of a bulk crystal in our DFT code (16 atoms): 5 s on 16 vCPUs (AMD EPYC).", "HSE06 band edges of a bulk crystal in our DFT code (16 atoms): 12 s on 16 vCPUs (AMD EPYC).", "r²SCAN+rVV10 relaxation of a slab in our DFT code, 7 runs (48 to 176 atoms): 51 to 622 s each on 16 vCPUs (AMD EPYC).", "r²SCAN+rVV10 single point of a slab in our DFT code, 3 runs (176 atoms): 210 to 253 s each on 60 vCPUs (AMD EPYC, Intel Xeon).", "r²SCAN+rVV10 single point of a slab in our DFT code, 4 runs (48 to 128 atoms): 55 to 194 s each on 16 vCPUs (AMD EPYC, Intel Xeon)."]}